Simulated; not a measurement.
{"series": "Adsorption of SiMe3(NHSiMe3) on bixbyite In₂O₃(111)", "what_changes": "how the surface is ended", "about": "These values are gathered from the members' own records, and the series may have further members that aren't given here. A pair of members is compared in the methods that have both. The methods disagree on it if two put it in opposite orders, each by more than any stated margin, and it's otherwise too close to tell if one is within that margin. Signs are counted likewise. A percentage is null where the mean size is within the margin. Agreement between methods doesn't show that they're right.", "quantities": [{"quantity": "adsorption energy, in eV", "methods_and_checks": ["Plane-wave PAW DFT, with one adsorbate in a periodic slab's cell. A learned potential proposed the poses, r²SCAN+rVV10 relaxed the best, and the other functionals took its lowest structure, which they relaxed again on metals and left as it was elsewhere, so another form may be lower in them. Each value is for the lowest structure found in which the adsorbate stays whole, counted from the clean slab and the free adsorbate, and is negative for binding. A member that reacted in every start, or in effect in its lowest structure, is missing. Reactions weren't searched for and no barrier was calculated, so a member with no remark on a lower product may be only metastable too. Members can also differ in their cell, as each one's coverage shows, and unlike surfaces in their slab's thickness and in how fully they're ended."], "members": [{"member": "bare bixbyite In₂O₃(111)", "note": "0.6 per nm²; hydrogen-bonded; the search also met a lower product of a reaction, at -2.12 eV in r²SCAN+rVV10; that product may have a partly filled band, so its energy may depend more than usual on the coverage; its class is unchecked against measurements; its own record has a doubt", "r²SCAN+rVV10": -1.39, "rev-vdW-DF2": -1.02, "RPBE-D3": -1.04, "HSE06-D3": -1.52, "ωB97M-V": -1.44}, {"member": "fluorinated bixbyite In₂O₃(111), with 3.4 bridging F per nm²", "note": "0.6 per nm²; N partly bonded to the surface's In at 2.65 Å, hydrogen-bonded; its class is unchecked against measurements", "r²SCAN+rVV10": -1.17, "rev-vdW-DF2": -0.81, "RPBE-D3": -0.78, "HSE06-D3": -1.28, "ωB97M-V": -1.2}, {"member": "hydroxylated bixbyite In₂O₃(111), with 3.4 bridging OH per nm²", "note": "0.6 per nm²; hydrogen-bonded; its class is unchecked against measurements", "r²SCAN+rVV10": -1.02, "rev-vdW-DF2": -0.86, "RPBE-D3": -0.97, "HSE06-D3": -1.23, "ωB97M-V": -1.06}], "agreement": {"margin": 0.05, "all methods": {"on_each_member's_sign": {"agree": 3, "disagree": 0}, "on_each_pair's_order": {"agree": 2, "disagree": 1}}, "rev-vdW-DF2 against r²SCAN+rVV10": {"on_each_member's_sign": {"agree": 3, "disagree": 0}, "on_each_pair's_order": {"agree": 2, "disagree": 0, "too_close_to_tell": 1}, "mean_difference": 0.297, "mean_absolute_difference_as_percent_of_the_mean_size": 24.9, "mean_absolute_difference_in_changes_between_members_as_percent_of_their_mean_size": 56.8}, "RPBE-D3 against r²SCAN+rVV10": {"on_each_member's_sign": {"agree": 3, "disagree": 0}, "on_each_pair's_order": {"agree": 2, "disagree": 1}, "mean_difference": 0.263, "mean_absolute_difference_as_percent_of_the_mean_size": 22.1, "mean_absolute_difference_in_changes_between_members_as_percent_of_their_mean_size": 91.9}, "HSE06-D3 against r²SCAN+rVV10": {"on_each_member's_sign": {"agree": 3, "disagree": 0}, "on_each_pair's_order": {"agree": 2, "disagree": 0, "too_close_to_tell": 1}, "mean_difference": -0.15, "mean_absolute_difference_as_percent_of_the_mean_size": 12.6, "mean_absolute_difference_in_changes_between_members_as_percent_of_their_mean_size": 27.0}, "ωB97M-V against r²SCAN+rVV10": {"on_each_member's_sign": {"agree": 3, "disagree": 0}, "on_each_pair's_order": {"agree": 3, "disagree": 0}, "mean_difference": -0.04, "mean_absolute_difference_as_percent_of_the_mean_size": 3.4, "mean_absolute_difference_in_changes_between_members_as_percent_of_their_mean_size": 5.4}}}]}